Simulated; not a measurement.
{"reaction": "Si(OCH3)3(CH2CH2CH3) + SiH(NH2)3 → SiH(OCH3)2(CH2CH2CH3) + Si(NH2)3(OCH3)", "site": "SiH(NH2)3 stands for a hydride on nitride. The surface is silicon nitride.", "what": "Exchange. It breaks Si–O and Si–H, and makes Si–H and Si–O.", "about": "In area-selective deposition, unwanted growth often starts at a few sites or flaws of the surface that should stay bare. This is one first reaction at such a site, of a precursor, a fragment of one, an inhibitor, a co-reactant or a by-product. The second reactant is a small molecule that stands for one site of a surface, and its other groups only cap the bonds that would go on into the solid. It's free in the gas, so it lacks the solid's stiffness, crowding and neighbouring sites, and a cap that bends round and binds can set a value or a trend. Each molecule is taken as a monomer, though some dimerise, as many of Al's do. The entropies and rates are those of two free molecules, so they don't give a chance of sticking to a surface. The reaction was listed by rule, so the same pair may react faster in another way, and its molecules may never have been made. A complex may be held by a cap, and needn't be the lowest. Formulas show which atoms were joined at the start, and no multiple bonds.", "method": {"program": "PySCF 2.15.1, in Gaussian basis sets with density fitting. Elements beyond Kr have scalar-relativistic core potentials, and lighter ones no relativity.", "search": "The learned potential OrbMol-v2 searched each molecule's shapes, conformers and spins. It sought the path from random guesses with the bonds half made, and by drawing the free molecules together, and followed each saddle down on both sides. Isomers of one complex are taken to interconvert freely.", "structures": "The lowest few forms of each molecule and the lowest path's saddles were relaxed in ωB97X-D3(BJ), in def2-TZVP with def2-SVP on C and H. So were that path's intermediates, and the reactants' complex and the deepest one where the potential binds them by over 34 kJ/mol, in one whole spin. That functional also gave the harmonic vibrations (by finite differences), the dipoles, the Mayer bond orders and the Hirshfeld charges, whose free atoms are spherical, spin-restricted Hartree–Fock ones.", "energies": "Single points on those structures in def2-TZVPD, with no counterpoise correction. ωB97M-V is the main method, and each molecule has the spin that is lowest in it. Open shells are unrestricted, and so is a singlet saddle, pair's complex or molecule with a partly filled d shell, where ωB97X-D3(BJ) finds that lower. Those states were tested for stability only in that functional, from which the others start. The d⁰ molecules of Cr, Ru and Os were tested too, unless a doubt says otherwise, but are taken as open shells only where all four functionals prefer that by 8 kJ/mol or more, since exact exchange favours it. Other singlet molecules are restricted and untested. r²SCAN has no exact exchange, and usually puts barriers too low. Spin–orbit coupling is left out, but for the levels of free O, OH and halogen atoms, which are from separate first-order PBE0 runs in our DFT code.", "thermal_terms": "Ideal gases at 1 bar, of rigid rotors with unscaled harmonic vibrations, each in one conformer. The entropy of modes under about 100 cm⁻¹ is damped by Grimme's formula. All the methods share these terms."}, "known_errors": ["Against measurements on small molecules, ωB97M-V missed three of our five marks. Its reaction enthalpies are off by 7 kJ/mol on average (8%) in 27 cases with no transition metal, which passed, and by 20 (24%) in 14 with one, which missed. Its 16 rates of abstraction are off threefold on average, which passed. Its 12 other rates are off twentyfold, and their changes between like cases by 106%, which missed. The worst are its only two of transition metals: Ti(NMe2)4 with NH3 is ten million times too slow, for no known reason, and Fe(CO)4 with H2, which changes spin, 20,000 times too fast. Its 20 activation energies are off by 7 kJ/mol (42%), which missed. In that order CCSD(T), which lacks that Ti case, is off by 6%, 16%, elevenfold, eightfold and 21%. Four more cases have no calculated rate. Nearly all the rates are of silanes and germanes, and none is of Mo, W, Ru, Rh or Ir, nor of an exchange between centres, a silylation, an addition to an oxo or a transfer of O.", "In 47 random cases with a rate, most of them small, a separate search from other random starts gave one over ten times higher in 1 (2%), by 300,000 times, and over ten times lower in 2.", "DFT refines only the potential's lowest saddle for a stage, unless that fails. ", "No site's model was checked against a measurement on a surface. So a small difference between two sites may be chance."], "molecules": {"Si(OCH3)3(CH2CH2CH3)": {"spin": "singlet", "reacting_bonds": ["Si–O 1.64 Å, order 1.21"], "charges_e": ["Si +0.51"], "dipole_D": 1.36, "symmetry_number": 1}, "SiH(NH2)3": {"spin": "singlet", "reacting_bonds": ["Si–H 1.49 Å, order 0.95"], "charges_e": ["Si +0.42"], "dipole_D": 1.11, "symmetry_number": 1}, "SiH(OCH3)2(CH2CH2CH3)": {"spin": "singlet", "reacting_bonds": ["Si–H 1.49 Å, order 0.96"], "charges_e": ["Si +0.45"], "dipole_D": 0.96, "symmetry_number": 1}, "Si(NH2)3(OCH3)": {"spin": "singlet", "reacting_bonds": ["Si–O 1.65 Å, order 1.14"], "charges_e": ["Si +0.49"], "dipole_D": 1.19, "symmetry_number": 1}}, "reaction_enthalpy_at_298_K_kJ_mol": {"ωB97M-V": 1.9, "PW6B95-D3(BJ)": 3.0, "PBE0-D3(BJ)": 1.0, "r²SCAN-D4": 1.2, "range": "2.0 kJ/mol, of values near zero", "signs": "too near zero to tell"}, "of_which_zero_point_kJ_mol": -0.6, "reaction_entropy_at_298_K_J_mol_K": 11.8, "ωB97M-V_reaction_free_energy_at_1_bar_kJ_mol": {"100 °C": -2.6, "200 °C": -3.9, "300 °C": -5.2, "400 °C": -6.5}, "paths": [{"whole_spin": "singlet", "tries": 224, "path": "The lowest found, which DFT didn't confirm whole, so it has no rate. A lower one may exist.", "stages": [{"no_saddle_in_DFT": "The potential has one between the reactants' complex and the products' complex. DFT converged no saddle from it.", "electronic_energy_of_the_potentials_saddle_over_the_free_reactants_kJ_mol": {"ωB97M-V": 67.2, "PW6B95-D3(BJ)": 60.0, "PBE0-D3(BJ)": 62.2, "r²SCAN-D4": 64.3, "range": "7.2 kJ/mol, 11% of their mean size", "signs": "agree"}}]}], "doubts": ["Some of these results are doubtful; see the notes after them."], "notes_on_the_results": {"doubts": ["On the potential the singlet saddle's descent towards the products stops in a strained form, about 74 kJ/mol over them. The way between the two wasn't sought, so the barrier may be higher."]}, "run_times": ["search over shapes, conformers and spins, with the learned potential OrbMol-v2 (26 atoms): 118 s on 16 vCPUs (AMD EPYC).", "ωB97X-D3(BJ) relaxations and vibrations, and single points in four functionals, in PySCF, 4 runs (11 to 26 atoms): 147 to 1,726 s each on 8 vCPUs (AMD EPYC).", "search over shapes, conformers and spins, with the learned potential OrbMol-v2, 3 runs (11 to 22 atoms): 30 to 55 s each on 4 vCPUs (AMD EPYC).", "search for a reaction's path, with the learned potential OrbMol-v2, 2 runs (37 atoms): 1,901 to 2,108 s each on 16 vCPUs (AMD EPYC).", "ωB97X-D3(BJ) saddle search and vibrations, and single points in four functionals, in PySCF (37 atoms): 27,596 s on 32 vCPUs (AMD EPYC)."]}